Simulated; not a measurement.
{"material": "P4₁2₁2 SiO₂(101) on R-3 NiTiO₃(0001)", "family": "junctions of semiconductors and insulators", "design": {"substrate": "NiTiO3", "film": "SiO2 P4_12_12", "fit": 1}, "method": "One abrupt interface between two stoichiometric slabs in vacuum, at 0 K, with the film strained to the substrate. Indices are on the axes of each space group's standard setting. Each crystal was relaxed beforehand in r²SCAN+rVV10 in VASP. The learned potential PET-MAD ranked its faces and endings, and with D3 chose the arrangement, and but for magnetic metals and some other magnets set the film's thinning and inner displacements and each slab's far face, which DFT holds as they are. r²SCAN+rVV10 in our DFT code (PAW, 480 eV, dipole correction) relaxed up to 6 Å on each side of the interface, and the same atoms of each slab alone, for up to three pairs of endings. The values are those of the pair with the highest work of separation less the cost of its two cuts, which is the potential's less what the bare slabs gain in DFT. Band edges are those of the unstrained bulk crystals in HSE06, plus any spin–orbit shift from r²SCAN in VASP, lined up by the atoms' potentials in each slab's middle, and followed to the interface along any field there.", "check_against_measurements": {"summary": "The valence offsets were compared with published measurements on 103 pairs, whatever face was measured, and the conduction offsets on 40, many of them derived from measured gaps. They were 0.91 and 0.93 eV off (root mean square). Half of the valence offsets were within 0.38 eV, but 19 missed by over 1 eV, and the worst by 3.9 eV. Sorted afterwards, those with a face that is said to be made neutral by a partly filled plane, or with a warning of a field, did no better than predicting no change, and those with a gap of over 6 eV were about 1.2 eV off. The work and the dipole are unchecked. About a fifth of the library was added after this comparison: most of its magnets, ordered alloys and semimetals, every crystal of over 24 atoms, and those with Pr, Nd or a noble gas.", "properties": {"valence offset": {"bar": "missed, with a mean error in a change of 0.92 eV, against a bar of 0.35 and 1.76 for predicting no change", "least_change_taken_as_resolved": "0.95 eV"}, "conduction offset": {"bar": "missed, with a mean error in a change of 0.70 eV, against a bar of 0.35 and 1.42 for predicting no change", "least_change_taken_as_resolved": "0.95 eV"}}}, "known_limit": "Our DFT code often warns that a k-mesh, which is shifted off Γ, lacks the crystal's symmetry. For 107 bulk crystals with that warning, the HSE06 gaps were within 0.1 eV of VASP's. Its effect on the slabs is untested.", "warnings": ["HSE06 can miss a magnet's gap by over 1 eV. It makes those of iron(III)'s and chromium(III)'s oxides too wide, and those of manganese(II)'s compounds too narrow.", "Nothing tests how far the two crystals would react in time, or whether this interface could be grown. Other faces, endings or oxygen contents can give very different values."], "caution": "Some of these results are doubtful; see the notes after them.", "substrate": {"formula": "NiTiO3", "space_group": "R-3", "lattice_lengths_A": [5.018, 5.018, 13.658], "face": "(0001)", "cells_in_the_ending": 1, "outer_planes_before_relaxing": "Ni, O₃ at 0.9 Å, Ti at 1.7 Å, Ti at 2.4 Å", "on_the_relaxed_bare_face": "each element's outermost atom lies at a depth of 0.0 Å for Ni, 0.5 Å for O and 1.3 Å for Ti", "hse06_gap_eV": 4.17, "r2scan_rvv10_gap_without_spin_orbit_coupling_eV": 2.34, "spin_orbit_coupling_included": false, "bare_ionisation_energy_eV": 6.54, "bare_electron_affinity_eV": 2.37}, "film": {"formula": "SiO2", "space_group": "P4_12_12", "lattice_lengths_A": [4.954, 4.954, 6.855], "face": "(101)", "cells_in_the_ending": 1, "outer_planes_before_relaxing": "O, SiO at 1.5 Å, SiO₂ at 2.0 Å, SiO₂ at 2.5 Å", "on_the_relaxed_bare_face": "each element's outermost atom lies at a depth of 0.0 Å for O and 1.2 Å for Si", "note": "The lattice lengths are the unstrained crystal's, and the bare levels the strained film's.", "hse06_gap_eV": 7.56, "r2scan_rvv10_gap_without_spin_orbit_coupling_eV": 6.27, "spin_orbit_coupling_included": false, "bare_ionisation_energy_eV": 11.67, "bare_electron_affinity_eV": 4.11}, "fit": "1 cell of SiO₂(101) on 2 of NiTiO₃(0001), with [010] along [2-1-10], in 43.6 Å² and 140 atoms; the film is strained by +2.8% and +1.3% in the plane and +0.4% along its normal", "values": {"valence_offset_eV": -1.59, "conduction_offset_eV": 1.8, "work_of_separation_J_per_m2": 1.91, "shortest_distance_across_A": 1.65, "interface_dipole_eV": 3.54, "alignment": "straddling (type I), with the lower conduction edge in NiTiO₃ and the higher valence edge in NiTiO₃"}, "standard_errors": {"valence_offset_eV": 0.1, "conduction_offset_eV": 0.1, "interface_dipole_eV": 0.1}, "definitions": {"valence_offset_eV": "The film's valence edge less the substrate's.", "conduction_offset_eV": "The film's conduction edge less the substrate's.", "work_of_separation_J_per_m2": "The energy to part the interface into two relaxed slabs, with the film still strained.", "shortest_distance_across_A": "The shortest distance between an atom of the substrate and one of the film.", "interface_dipole_eV": "How far joining raises the film's levels against the substrate's, from where a common vacuum level puts them.", "standard_errors": "Rough allowances for tied endings, a field in a slab, charge in r²SCAN's bands or a semimetal's gap on the k-mesh. They aren't statistical, and leave out the method's own error."}, "search": ["the learned potential PET-MAD, with D3's dispersion, relaxed 32 placings, and has a work of separation of 1.92 J/m² for this one", "NiTiO₃ ends, before relaxing and in one cell of its face, in Ni, O₃ at 0.9 Å, Ti at 1.7 Å, Ti at 2.4 Å", "SiO₂ ends, before relaxing and in one cell of its face, in O, SiO at 1.5 Å, SiO₂ at 2.0 Å, SiO₂ at 2.5 Å", "SiO₂ is chiral, and the search may have laid it in either hand", "the potential has no spin, and was given Mg in place of Ni"], "other_endings": [], "bonding": "shortest distance across 1.65 Å (Si–O, the film's atom first); contacts within 1.17 times their covalent radii and 0.7 Å of both atoms' shortest: Si–O 2.3 per nm² at 1.65 Å, O–Ti 2.3 per nm² at 2.06 Å, O–Ni 4.6 per nm² at 2.14–2.22 Å", "magnetism": ["bulk NiTiO₃ is antiferromagnetic, with 1.6 µB on Ni, which came lowest from 8 collinear starts in VASP's r²SCAN before it was relaxed, by 3 meV for each magnetic atom; longer and non-collinear orders weren't tried, and the real crystal's may differ", "in our DFT code's spheres, which differ from VASP's, its magnetic atoms nearest the interface have 1.6 µB on Ni, against 1.5 µB on Ni at the bare face; inside the slab they have 1.6 µB on Ni", "NiTiO₃'s cells are counted as magnetic ones, and its slab's moments needn't cancel", "with spins started as in the bulk, the joined cell has 0.0 µB, and its parts 0.0"], "moments_of_the_structures_atoms_bohr_magnetons": [1.54, 0.07, 0.07, 0.07, 0.01, -0.04, -0.07, -0.07, -0.07, -1.62, -1.63, -0.07, -0.07, -0.07, -0.04, 0.04, 0.07, 0.07, 0.07, 1.62, 1.61, 0.07, 0.07, 0.07, 0.05, -0.04, -0.07, -0.07, -0.08, -1.6, -1.61, -0.09, -0.07, -0.03, -0.03, 0.0, 0.04, 0.05, 0.03, 1.58, 1.54, 0.07, 0.07, 0.07, 0.01, -0.04, -0.07, -0.07, -0.07, -1.62, -1.63, -0.07, -0.07, -0.07, -0.04, 0.04, 0.07, 0.07, 0.07, 1.62, 1.61, 0.07, 0.07, 0.07, 0.05, -0.04, -0.07, -0.08, -0.07, -1.62, -1.6, -0.02, -0.03, -0.07, -0.03, 0.0, 0.05, 0.04, 0.04, 1.55, 0.02, -0.0, 0.0, 0.0, -0.0, -0.0, -0.0, -0.0, 0.0, -0.0, -0.0, -0.0, 0.0, -0.0, -0.0, -0.0, -0.0, 0.0, -0.0, 0.0, -0.0, -0.0, -0.0, -0.0, 0.0, 0.0, -0.0, 0.0, -0.0, 0.0, 0.0, -0.0, -0.0, -0.0, -0.0, 0.0, 0.0, -0.0, 0.0, 0.0, 0.0, 0.0, -0.0, 0.0, 0.0, 0.0, 0.0, 0.0, 0.0, 0.0, 0.0, 0.0, 0.0, 0.0, -0.0, 0.0, 0.02, 0.01, 0.0, 0.04], "structure": {"cell_A": [[5.018, 0.0, 0.0], [0.0, 8.692, 0.0], [0.0, 0.0, 51.2]], "symbols": "Ni O O O Ti Ti O O O Ni Ni O O O Ti Ti O O O Ni Ni O O O Ti Ti O O O Ni Ni O O O Ti Ti O O O Ni Ni O O O Ti Ti O O O Ni Ni O O O Ti Ti O O O Ni Ni O O O Ti Ti O O O Ni Ni O O O Ti Ti O O O Ni O Si O O Si O O Si O O Si O O Si O O Si O O Si O O Si O O Si O O Si O O Si O O Si O O Si O O Si O O Si O O Si O O Si O O Si O O Si O O Si O", "substrate_atoms": 80, "positions_from_the_learned_potential_A": [[2.51, 1.45, 6.85], [1.62, 3.08, 7.21], [4.36, 1.4, 7.2], [4.05, 4.21, 7.2], [5.02, 2.9, 8.04], [5.02, 8.69, 8.54], [0.84, 4.21, 9.41], [0.72, 1.51, 9.41], [3.46, 2.97, 9.41], [2.51, 1.45, 10.37], [5.02, 2.9, 10.9], [1.69, 0.14, 11.84], [1.79, 2.81, 11.84], [4.05, 1.39, 11.84], [2.51, 4.35, 12.64], [2.51, 1.45, 13.25], [0.82, 1.31, 14.05], [3.23, 2.98, 14.05], [3.48, 0.06, 14.05], [0.0, 2.9, 14.99], [5.02, 0.0, 15.45], [4.2, 1.59, 16.39], [4.3, 4.26, 16.39], [1.54, 2.84, 16.39], [2.51, 1.45, 17.19], [5.02, 2.9, 17.8], [3.33, 2.76, 18.6], [3.23, 0.09, 18.6], [0.97, 1.51, 18.6], [2.52, 4.37, 19.57], [2.47, 1.46, 20.09], [1.67, 3.11, 20.94], [4.26, 1.29, 20.98], [4.11, 4.42, 21.2], [4.95, 2.76, 21.88], [0.02, 8.63, 22.61], [0.85, 4.1, 23.23], [0.93, 1.56, 22.81], [3.42, 2.78, 23.16], [2.38, 1.27, 24.07], [5.02, 5.8, 6.85], [4.13, 7.43, 7.21], [1.85, 5.75, 7.2], [1.54, 8.56, 7.2], [2.51, 7.24, 8.04], [2.51, 4.35, 8.54], [3.35, 8.56, 9.41], [3.23, 5.86, 9.41], [0.95, 7.32, 9.41], [5.02, 5.8, 10.37], [2.51, 7.24, 10.9], [4.2, 4.49, 11.84], [4.3, 7.16, 11.84], [1.54, 5.74, 11.84], [0.0, 8.69, 12.64], [5.02, 5.79, 13.25], [3.33, 5.65, 14.05], [0.72, 7.33, 14.05], [0.97, 4.4, 14.05], [2.51, 7.24, 14.99], [2.51, 4.35, 15.45], [1.69, 5.94, 16.39], [1.79, 8.61, 16.39], [4.05, 7.19, 16.39], [0.0, 5.79, 17.19], [2.51, 7.24, 17.8], [0.82, 7.1, 18.6], [0.72, 4.43, 18.6], [3.48, 5.85, 18.6], [5.0, 8.69, 19.57], [0.04, 5.77, 20.01], [4.25, 7.19, 21.21], [1.8, 5.68, 21.1], [1.54, 8.56, 20.91], [2.44, 7.33, 21.83], [2.42, 4.12, 22.42], [3.32, 8.49, 23.18], [3.21, 5.59, 23.78], [1.04, 7.15, 23.06], [4.89, 5.68, 22.71], [3.14, 3.45, 44.35], [2.74, 2.73, 43.06], [2.85, 1.04, 43.02], [1.18, 2.92, 42.53], [0.67, 6.78, 42.16], [2.17, 7.23, 42.22], [4.65, 7.93, 42.3], [3.15, 8.57, 42.01], [3.66, 3.19, 41.73], [0.24, 5.32, 41.88], [0.15, 3.65, 41.59], [3.08, 0.28, 40.47], [0.59, 3.51, 40.05], [2.9, 8.54, 38.91], [3.2, 6.95, 38.88], [1.37, 0.15, 38.5], [0.88, 3.91, 38.52], [2.39, 4.45, 38.4], [4.9, 5.09, 38.06], [3.38, 5.64, 37.94], [3.88, 0.7, 37.97], [0.69, 2.59, 37.6], [0.38, 1.0, 37.54], [3.09, 6.07, 36.41], [0.58, 0.49, 36.02], [2.89, 5.56, 34.9], [3.2, 3.98, 34.83], [1.37, 5.86, 34.47], [0.88, 0.92, 34.49], [2.39, 1.47, 34.37], [4.9, 2.11, 34.03], [3.38, 2.66, 33.91], [3.88, 6.41, 33.94], [0.69, 8.3, 33.57], [0.38, 6.71, 33.51], [3.09, 3.09, 32.38], [0.58, 6.2, 31.99], [2.89, 2.58, 30.87], [3.2, 0.99, 30.8], [1.37, 2.88, 30.44], [0.88, 6.64, 30.46], [2.39, 7.18, 30.34], [4.9, 7.82, 30.0], [3.38, 8.37, 29.88], [3.88, 3.43, 29.91], [0.69, 5.33, 29.56], [0.39, 3.76, 29.48], [3.12, 8.61, 28.31], [0.58, 3.44, 27.92], [2.45, 8.45, 26.86], [2.65, 7.01, 26.15], [0.92, 0.32, 27.06], [0.56, 3.93, 26.37], [2.0, 4.48, 25.92], [4.49, 5.09, 26.06], [3.07, 5.59, 25.42], [3.35, 0.83, 25.95], [0.3, 2.53, 25.61], [0.0, 0.95, 25.84], [0.58, 0.15, 24.62]], "relaxed_positions_A": [[2.51, 1.45, 6.85], [1.62, 3.08, 7.21], [4.36, 1.4, 7.2], [4.05, 4.21, 7.2], [5.02, 2.9, 8.04], [5.02, 8.69, 8.54], [0.84, 4.21, 9.41], [0.72, 1.51, 9.41], [3.46, 2.97, 9.41], [2.51, 1.45, 10.37], [5.02, 2.9, 10.9], [1.69, 0.14, 11.84], [1.79, 2.81, 11.84], [4.05, 1.39, 11.84], [2.51, 4.35, 12.64], [2.51, 1.45, 13.25], [0.82, 1.31, 14.05], [3.23, 2.98, 14.05], [3.48, 0.06, 14.05], [0.0, 2.9, 14.99], [5.02, 0.0, 15.45], [4.2, 1.59, 16.39], [4.3, 4.26, 16.39], [1.54, 2.84, 16.39], [2.51, 1.45, 17.19], [5.02, 2.9, 17.8], [3.33, 2.76, 18.6], [3.23, 0.09, 18.6], [0.97, 1.51, 18.6], [2.5, 4.37, 19.62], [2.49, 1.46, 20.0], [1.67, 3.08, 20.91], [4.24, 1.27, 20.96], [4.07, 4.38, 21.12], [4.97, 2.75, 21.8], [0.01, 8.63, 22.62], [0.81, 4.12, 23.18], [0.92, 1.56, 22.79], [3.39, 2.75, 23.14], [2.34, 1.27, 24.01], [5.02, 5.8, 6.85], [4.13, 7.43, 7.21], [1.85, 5.75, 7.2], [1.54, 8.56, 7.2], [2.51, 7.24, 8.04], [2.51, 4.35, 8.54], [3.35, 8.56, 9.41], [3.23, 5.86, 9.41], [0.95, 7.32, 9.41], [5.02, 5.8, 10.37], [2.51, 7.24, 10.9], [4.2, 4.49, 11.84], [4.3, 7.16, 11.84], [1.54, 5.74, 11.84], [0.0, 8.69, 12.64], [5.02, 5.79, 13.25], [3.33, 5.65, 14.05], [0.72, 7.33, 14.05], [0.97, 4.4, 14.05], [2.51, 7.24, 14.99], [2.51, 4.35, 15.45], [1.69, 5.94, 16.39], [1.79, 8.61, 16.39], [4.05, 7.19, 16.39], [0.0, 5.79, 17.19], [2.51, 7.24, 17.8], [0.82, 7.1, 18.6], [0.72, 4.43, 18.6], [3.48, 5.85, 18.6], [5.01, 8.67, 19.59], [0.01, 5.78, 19.93], [4.24, 7.19, 21.16], [1.76, 5.67, 21.07], [1.54, 8.58, 20.9], [2.43, 7.33, 21.81], [2.44, 4.14, 22.46], [3.29, 8.5, 23.16], [3.24, 5.59, 23.74], [1.01, 7.11, 23.05], [4.92, 5.67, 22.47], [3.15, 3.45, 44.3], [2.75, 2.73, 43.01], [2.86, 1.04, 42.98], [1.2, 2.92, 42.49], [0.68, 6.78, 42.12], [2.19, 7.23, 42.18], [4.66, 7.94, 42.26], [3.16, 8.57, 41.96], [3.67, 3.19, 41.68], [0.25, 5.33, 41.84], [0.17, 3.65, 41.54], [3.09, 0.29, 40.42], [0.6, 3.51, 40.0], [2.91, 8.55, 38.87], [3.21, 6.95, 38.83], [1.38, 0.15, 38.45], [0.89, 3.91, 38.48], [2.4, 4.46, 38.36], [4.91, 5.1, 38.01], [3.4, 5.64, 37.89], [3.89, 0.71, 37.92], [0.71, 2.59, 37.56], [0.4, 1.0, 37.49], [3.1, 6.08, 36.37], [0.6, 0.49, 35.97], [2.91, 5.57, 34.85], [3.22, 3.98, 34.79], [1.38, 5.86, 34.42], [0.89, 0.93, 34.45], [2.4, 1.47, 34.33], [4.91, 2.11, 33.98], [3.4, 2.66, 33.86], [3.89, 6.42, 33.89], [0.71, 8.3, 33.53], [0.4, 6.71, 33.46], [3.1, 3.09, 32.34], [0.6, 6.2, 31.94], [2.91, 2.59, 30.82], [3.22, 1.0, 30.76], [1.38, 2.88, 30.39], [0.89, 6.64, 30.42], [2.4, 7.18, 30.3], [4.91, 7.82, 29.96], [3.4, 8.37, 29.83], [3.89, 3.44, 29.86], [0.7, 5.33, 29.53], [0.4, 3.75, 29.43], [3.13, 8.63, 28.27], [0.61, 3.44, 27.87], [2.48, 8.47, 26.81], [2.68, 7.02, 26.12], [0.95, 0.35, 27.01], [0.58, 3.95, 26.32], [2.02, 4.5, 25.87], [4.51, 5.11, 26.05], [3.11, 5.6, 25.38], [3.39, 0.84, 25.91], [0.3, 2.55, 25.56], [0.03, 0.97, 25.8], [0.61, 0.15, 24.58]], "largest_force_eV_per_A": 0.065}, "notes_on_the_results": {"warnings": ["The slab of NiTiO₃ carries a field, by which its levels are put 0.20 eV lower at the interface than in its middle. The values are less sure for that.", "The slab of SiO₂ carries a field, by which its levels are put 0.63 eV higher at the interface than in its middle. The values are less sure for that.", "Alone, the slab of SiO₂ has states deep in its gap, as a face that isn't fully reconstructed does. Its bare levels, the dipole and the work may therefore be far from a real surface's, and so may the line-up where the crystals hardly bond.", "The joined cell has rearranged, moving an atom of Ni in NiTiO₃ by 1.6 Å, and another search could end elsewhere."]}, "run_times": ["structure search with the learned potential PET-MAD and D3 (140 atoms): 304 s on 16 vCPUs (Intel Xeon).", "r²SCAN+rVV10 potentials and edges of a bulk crystal in our DFT code, 2 runs (12 to 20 atoms): 4 to 50 s each on 16 vCPUs (AMD EPYC, Intel Xeon).", "HSE06 band edges of a bulk crystal in our DFT code (20 atoms): 26 s on 60 vCPUs (Intel Xeon).", "HSE06 band edges of a bulk crystal in our DFT code (12 atoms): 8 s on 16 vCPUs (AMD EPYC).", "r²SCAN+rVV10 relaxation of a slab in our DFT code, 3 runs (60 to 140 atoms): 97 to 1,042 s each on 16 vCPUs (AMD EPYC).", "r²SCAN+rVV10 single point of a slab in our DFT code, 3 runs (60 to 140 atoms): 28 to 543 s each on 16 vCPUs (AMD EPYC, Intel Xeon)."]}